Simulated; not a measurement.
{"capacitor": "A film of polar (Pca2₁) Hf₀.₅Zr₀.₅O₂ (111), 6 cation planes thick, at the polar bulk's lattice, between Ir(111) electrodes, polarised upwards, with one O vacancy just under cation plane 2 (by its place in the cubic fluorite), on a site that is threefold in the bulk", "model": "It's a periodic stack at 0 K, which starts as one domain with abrupt, coherent interfaces, though the search may move their outermost anions. One slab of the electrode joins the film's top to the next image's bottom, which shorts the capacitor. The cell's area is 45.3 Å², each plane has 4 of the film's cations, and the electrodes are strained onto it. The alloy is one ordered arrangement, with the same composition in every layer, so its gap can differ from a random alloy's. Unless a change is named, the film starts stoichiometric, with each face ending in a whole plane of O, one for each outermost cation. Its polar axis is at about 55° to its normal. Polarisation is counted from the cubic fluorite's, with every O kept between its two planes of cations.", "method": "Plane-wave PAW DFT in VASP 6.6.1 at 520 eV, with 4 irreducible k-points, Gaussian smearing of 0.15 eV and no spin. For each face the learned potential PET-MAD proposed structures, from a basin-hopping search of the registry and the outermost atoms' places, at one orientation of the electrode. Where it found several low ones, they were ranked by three DFT steps each, in a film of 4 cation planes whose middle was held as in the bulk. The whole stack's atoms and its third cell vector were then relaxed in r²SCAN+rVV10, with PET-MAD proposing the steps. Every other method is a single point on that structure. In that relaxed stack PET-MAD tried 2 anions to take. After three DFT steps its best starts had 0.53 eV, 0.00 eV and 0.67 eV (from the unrelaxed site) over the one that was relaxed in r²SCAN+rVV10, as a neutral cell. The defect repeats every 45 Å² (2.2×10¹⁴ cm⁻²), with its nearest image 7.1 Å away. A defect can trade electrons with the electrodes, and a charged one is then a sheet of charge, which can cost more than a dilute one would. The O goes to O₂ at 0 K, with no zero-point energy or correction of the molecule's binding. Where atoms took each other's sites, the defect is given where it ended. The emptied site is carried with the cation planes beside it. The bands' shifts are those of the electrostatic potential at the cations. A barrier is the distance from the Fermi level to the film's band edge, extrapolated to its outermost cations along the straight line of the electrostatic potential at its middle's atoms, whose slope is the field. In a polar (001) fluorite that line is fitted with a tail from each face, which falls to 31% a plane, so its field is the one that the middle would have without the faces' distortions. r²SCAN+rVV10's edges are those of a crystal that repeats the film's middle, on a Γ-centred mesh and without spin–orbit coupling. A layer's offset is null where it lacks a fifth or more of the bulk's anions.", "known_errors": "These energies have no measured values to be checked against. Faces of nearly the same energy can have very different barriers, and the search can miss a lower one. Between HfO₂, Hf₀.₅Zr₀.₅O₂ and ZrO₂ on one electrode, beyond the usual shift between those films, 30% of the barriers differed by over 0.25 eV (14% of their mean), and the worst by 2.5 eV, which can reverse the change on switching. So such a difference may come from the face that was found, and not from the film or electrode.", "numerical_checks": "The relaxation took 7 DFT points, and left a largest force of 0.015 eV/Å. A single point with spin ended with no moment over 0.05 µB.", "doubts": ["Some of these results are doubtful; see the notes after them."], "the_film's_bulk": {"lattice": "stress-free", "atoms_in_its_cell": 12, "that_cell's_r²SCAN+rVV10_edges_A": [5.245, 5.035, 5.057], "angles_deg": [90.0, 90.0, 90.0], "gaps_eV": {"r²SCAN+rVV10": 4.59, "PBEsol": 4.03, "LDA": 3.97, "RPBE": 4.14, "TASK": 5.33, "HSE06": 5.75}, "the_polar_phase's_r²SCAN+rVV10_polarisation_across_the_film_uC_per_cm2": 31.9, "its_PBEsol_optical_permittivity": 5.31}, "the_electrodes": {"crystal": "fcc Ir", "face": "Ir(111)", "r²SCAN+rVV10_bulk_a_b_c_A": [3.847, 3.847, 3.847], "principal_strains_to_fit_the_film_percent": [1.8, -0.8], "atomic_planes": 5, "atoms_in_its_first_plane": {"Ir": 7}}, "energy_to_make_it_eV": {"r²SCAN+rVV10": 4.72, "PBEsol": 4.26, "LDA": 4.68, "RPBE": 3.85, "the_methods_agree_in_sign": "yes", "PBEsol_on_a_finer_k-mesh": 4.26}, "without_the_defect": {"outcome": "It stays polar, with 106% of the bulk's polarisation across its middle.", "r²SCAN+rVV10_barriers_at_the_bottom_and_top_eV": {"for_electrons": [2.14, 2.28], "for_holes": [2.43, 2.29]}, "r²SCAN+rVV10_upward_field_MV_per_cm": 1.0}, "r²SCAN+rVV10_surroundings": {"the_emptied_site": {"height_above_the_bottom_cation_plane_A": 1.73, "its_nearest_atoms_before_A": "Hf 2.01; Hf 2.17; Zr 2.18; O 2.53; O 2.74; O 2.79; O 2.80; O 2.84", "and_after_A": "O 1.65; Hf 2.24; O 2.24; Hf 2.28; Zr 2.35; O 2.64; O 2.67; O 2.76"}, "electrons_that_the_electrode's_own_atoms_gain_at_the_bottom_and_top_by_Bader": [0.83, 0.03], "cation_planes_from_the_bottom": {"height_A": [0.0, 3.01, 5.97, 8.92, 11.87, 14.79], "cations'_offset_above_their_layer's_anions_A": [-0.19, 0.17, 0.17, 0.19, 0.18, 0.25], "that_offset_in_the_bulk_A": [0.17, 0.17, 0.17, 0.17, 0.17, 0.17], "states_at_the_Fermi_level_per_eV_and_cation": [0.069, 0.0031, 0.00013, 0.00019, 0.0034, 0.064], "cations'_mean_Bader_charge_e": [2.54, 2.65, 2.67, 2.67, 2.67, 2.55], "that_offset_without_the_defect_A": [0.13, 0.18, 0.18, 0.18, 0.17, 0.24], "the_defect's_shift_of_the_bands_against_the_Fermi_level_eV": [-0.12, -0.04, -0.24, -0.14, -0.08, -0.02]}}, "r²SCAN+rVV10_structure": {"formula": "O47Hf12Zr12Ir35", "cell_A": [[-3.486, 6.227, 0.0], [-7.27, 0.0, 0.0], [-3.552, -1.521, 29.16]], "only_these_atoms_are_printed": "those within 4.5 Å of the defect", "the_emptied_site_x_y_z_A": [-0.84, 0.49, 1.73], "atoms_x_y_z_A": "O -1.00 1.76 -0.76; O -7.34 4.42 -0.67; O -3.51 4.09 -0.65; Hf -7.28 0.03 -0.34; O -5.65 1.41 -0.07; Zr -3.98 0.21 0.00; Zr -5.55 3.46 0.02; Hf -9.06 3.31 0.32; O -3.22 1.93 0.74; O -5.18 5.67 0.78; O -9.21 5.38 0.88; O -7.23 2.96 1.26; O -4.88 3.53 2.10; O -3.69 0.01 2.28; O -2.10 3.33 2.49; Hf -3.74 2.02 2.83; O -5.83 1.12 2.91; Hf -5.46 5.27 3.01; Zr -8.94 5.31 3.10; Zr -7.44 2.26 3.12; O -1.81 1.11 3.65; O -7.13 4.19 3.67; O -3.56 5.14 3.86; O -7.05 2.19 5.24; O -5.61 5.38 5.28; Zr -1.66 1.19 5.98"}, "notes_on_the_results": {"doubts": ["The polar offset reversed at cation plane 1, so the energy includes that change in the film itself.", "Atoms near the defect ended up to 1.4 Å from their sites, so the energy includes their moving, and it may be spread over several sites.", "At one face or both, the electrode's atoms moved by a median of up to 0.5 Å against the film, so the energy includes its sliding or rearranging."]}, "run_times": ["r²SCAN+rVV10 relaxation of the film's bulk crystal in VASP (12 atoms): 830 s on 32 vCPUs (AMD EPYC).", "r²SCAN+rVV10, PBEsol, LDA, RPBE, TASK band edges of the film's bulk crystal in VASP (12 atoms): 117 s on 32 vCPUs (AMD EPYC).", "HSE06 band edges of the film's bulk crystal in VASP (12 atoms): 3,415 s on 32 vCPUs (AMD EPYC).", "r²SCAN+rVV10 Berry phases and PBEsol optical permittivity of the film's bulk crystal in VASP (12 atoms): 938 s on 32 vCPUs (AMD EPYC).", "r²SCAN+rVV10 relaxation of an electrode's bulk crystal in VASP (4 atoms): 359 s on 16 vCPUs (AMD EPYC).", "r²SCAN+rVV10 relaxation and single points of a molecule in VASP (2 atoms): 313 s on 16 vCPUs (AMD EPYC).", "search for an interface's structure with the learned potential PET-MAD, 2 runs (71 atoms): 267 to 488 s each on 32 vCPUs (AMD EPYC, Intel Xeon).", "first relaxation of a capacitor with the learned potential PET-MAD, 5 runs (83 to 107 atoms): 11 to 18 s each on 8 vCPUs (AMD EPYC, Intel Xeon).", "r²SCAN+rVV10 relaxation of a capacitor in VASP, with steps from PET-MAD, 9 runs (83 to 107 atoms): 1,301 to 2,638 s each on 32 vCPUs (AMD EPYC, Intel Xeon).", "search for a defect's site with the learned potential PET-MAD (107 atoms): 108 s on 32 vCPUs (AMD EPYC).", "r²SCAN+rVV10 single point of a capacitor in VASP, with Bader charges by critic2, 2 runs (106 to 107 atoms): 908 to 960 s each on 32 vCPUs (AMD EPYC, Intel Xeon).", "PBEsol, LDA, RPBE single points of a capacitor in VASP, 2 runs (106 to 107 atoms): 667 to 835 s each on 32 vCPUs (AMD EPYC, Intel Xeon).", "PBEsol single point of a capacitor in VASP, 2 runs (106 to 107 atoms): 671 to 824 s each on 32 vCPUs (AMD EPYC).", "r²SCAN+rVV10 single point of a capacitor with spin in VASP, 2 runs (106 to 107 atoms): 1,342 to 1,402 s each on 32 vCPUs (AMD EPYC, Intel Xeon).", "TASK single point of a capacitor in VASP (107 atoms): 919 s on 32 vCPUs (AMD EPYC).", "r²SCAN+rVV10 band edges and Berry phase of a crystal that repeats the film's middle in VASP (12 atoms): 64 s on 32 vCPUs (Intel Xeon)."]}